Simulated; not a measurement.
{"series": "Adsorption of the methylchlorosilanes on hydroxylated monoclinic HfO₂(-111), with 2.3 terminal OH and 2.3 bridging OH per nm²", "what_changes": "the number of Cl", "about": "These values are gathered from the members' own records, and the series may have further members that aren't given here. A pair of members is compared in the methods that have both. The methods disagree on it if two put it in opposite orders, each by more than any stated margin, and it's otherwise too close to tell if one is within that margin. Signs are counted likewise. A percentage is null where the mean size is within the margin. Agreement between methods doesn't show that they're right.", "quantities": [{"quantity": "adsorption energy, in eV", "methods_and_checks": ["Plane-wave PAW DFT, with one adsorbate in a periodic slab's cell. A learned potential proposed the poses, r²SCAN+rVV10 relaxed the best, and the other functionals took its lowest structure, which they relaxed again on metals and left as it was elsewhere, so another form may be lower in them. Each value is for the lowest structure found in which the adsorbate stays whole, counted from the clean slab and the free adsorbate, and is negative for binding. A member that reacted in every start, or in effect in its lowest structure, is missing. Reactions weren't searched for and no barrier was calculated, so a member with no remark on a lower product may be only metastable too. Members can also differ in their cell, as each one's coverage shows, and unlike surfaces in their slab's thickness and in how fully they're ended."], "members": [{"member": "SiMe4", "note": "0.8 per nm²; C partly bonded to the surface's Hf at 3.02 Å; its class is unchecked against measurements", "r²SCAN+rVV10": -0.67, "rev-vdW-DF2": -0.5, "RPBE-D3": -0.57, "HSE06-D3": -0.77, "ωB97M-V": -0.71}, {"member": "SiMe3Cl", "note": "0.8 per nm²; Cl bonded to the surface's Hf at 2.85 Å; the search also met a lower product of a reaction, at -1.88 eV in r²SCAN+rVV10; its class is unchecked against measurements", "r²SCAN+rVV10": -0.85, "rev-vdW-DF2": -0.68, "RPBE-D3": -0.7, "HSE06-D3": -0.95, "ωB97M-V": -0.9}, {"member": "SiMe2Cl2", "note": "0.8 per nm²; Cl bonded to the surface's Hf at 2.61 Å, hydrogen-bonded, with 1 Si–Cl bond much stretched; the search also met a lower product of a reaction, at -2.30 eV in r²SCAN+rVV10; its class is unchecked against measurements; its own record has a doubt", "r²SCAN+rVV10": -1.2, "rev-vdW-DF2": -0.92, "RPBE-D3": -0.86, "HSE06-D3": -1.35, "ωB97M-V": -1.31}, {"member": "SiMeCl3", "note": "0.8 per nm²; Cl bonded to the surface's Hf at 2.69 Å, hydrogen-bonded; the search also met a lower product of a reaction, at -2.51 eV in r²SCAN+rVV10; its class is unchecked against measurements", "r²SCAN+rVV10": -1.34, "rev-vdW-DF2": -1.06, "RPBE-D3": -0.89, "HSE06-D3": -1.5, "ωB97M-V": -1.43}, {"member": "SiCl4", "note": "0.8 per nm²; Cl bonded to the surface's Hf at 2.58 Å, hydrogen-bonded; the search also met a lower product of a reaction, at -2.70 eV in r²SCAN+rVV10; its class is unchecked against measurements; its own record has a doubt", "r²SCAN+rVV10": -1.46, "rev-vdW-DF2": -1.08, "RPBE-D3": -0.7, "HSE06-D3": -1.72, "ωB97M-V": -1.51}], "agreement": {"margin": 0.05, "all methods": {"on_each_member's_sign": {"agree": 5, "disagree": 0}, "on_each_pair's_order": {"agree": 6, "disagree": 2, "too_close_to_tell": 2}}, "rev-vdW-DF2 against r²SCAN+rVV10": {"on_each_member's_sign": {"agree": 5, "disagree": 0}, "on_each_pair's_order": {"agree": 9, "disagree": 0, "too_close_to_tell": 1}, "mean_difference": 0.256, "mean_absolute_difference_as_percent_of_the_mean_size": 23.2, "mean_absolute_difference_in_changes_between_members_as_percent_of_their_mean_size": 25.6}, "RPBE-D3 against r²SCAN+rVV10": {"on_each_member's_sign": {"agree": 5, "disagree": 0}, "on_each_pair's_order": {"agree": 6, "disagree": 2, "too_close_to_tell": 2}, "mean_difference": 0.36, "mean_absolute_difference_as_percent_of_the_mean_size": 32.6, "mean_absolute_difference_in_changes_between_members_as_percent_of_their_mean_size": 78.3}, "HSE06-D3 against r²SCAN+rVV10": {"on_each_member's_sign": {"agree": 5, "disagree": 0}, "on_each_pair's_order": {"agree": 10, "disagree": 0}, "mean_difference": -0.154, "mean_absolute_difference_as_percent_of_the_mean_size": 13.9, "mean_absolute_difference_in_changes_between_members_as_percent_of_their_mean_size": 18.4}, "ωB97M-V against r²SCAN+rVV10": {"on_each_member's_sign": {"agree": 5, "disagree": 0}, "on_each_pair's_order": {"agree": 10, "disagree": 0}, "mean_difference": -0.068, "mean_absolute_difference_as_percent_of_the_mean_size": 6.2, "mean_absolute_difference_in_changes_between_members_as_percent_of_their_mean_size": 8.7}}}]}